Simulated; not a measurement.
{"material": "I-42d ZnSiAs₂(110) on P-3m1 CaI₂(0001)", "family": "junctions of semiconductors and insulators", "design": {"substrate": "CaI2", "film": "ZnSiAs2", "fit": 1}, "method": "One abrupt interface between two stoichiometric slabs in vacuum, at 0 K, with the film strained to the substrate. Indices are on the axes of each space group's standard setting. Each crystal was relaxed beforehand in r²SCAN+rVV10 in VASP. The learned potential PET-MAD ranked its faces and endings, and with D3 chose the arrangement, and but for magnetic metals and some other magnets set the film's thinning and inner displacements and each slab's far face, which DFT holds as they are. r²SCAN+rVV10 in our DFT code (PAW, 480 eV, dipole correction) relaxed up to 6 Å on each side of the interface, and the same atoms of each slab alone, for up to three pairs of endings. The values are those of the pair with the highest work of separation less the cost of its two cuts, which is the potential's less what the bare slabs gain in DFT. Band edges are those of the unstrained bulk crystals in HSE06, plus any spin–orbit shift from r²SCAN in VASP, lined up by the atoms' potentials in each slab's middle, and followed to the interface along any field there.", "check_against_measurements": {"summary": "The valence offsets were compared with published measurements on 103 pairs, whatever face was measured, and the conduction offsets on 40, many of them derived from measured gaps. They were 0.91 and 0.93 eV off (root mean square). Half of the valence offsets were within 0.38 eV, but 19 missed by over 1 eV, and the worst by 3.9 eV. Sorted afterwards, those with a face that is said to be made neutral by a partly filled plane, or with a warning of a field, did no better than predicting no change, and those with a gap of over 6 eV were about 1.2 eV off. The work and the dipole are unchecked. About a fifth of the library was added after this comparison: most of its magnets, ordered alloys and semimetals, every crystal of over 24 atoms, and those with Pr, Nd or a noble gas.", "properties": {"valence offset": {"bar": "missed, with a mean error in a change of 0.92 eV, against a bar of 0.35 and 1.76 for predicting no change", "least_change_taken_as_resolved": "0.95 eV"}, "conduction offset": {"bar": "missed, with a mean error in a change of 0.70 eV, against a bar of 0.35 and 1.42 for predicting no change", "least_change_taken_as_resolved": "0.95 eV"}}}, "known_limit": "Our DFT code often warns that a k-mesh, which is shifted off Γ, lacks the crystal's symmetry. For 107 bulk crystals with that warning, the HSE06 gaps were within 0.1 eV of VASP's. Its effect on the slabs is untested.", "warnings": ["Nothing tests how far the two crystals would react in time, or whether this interface could be grown. Other faces, endings or oxygen contents can give very different values."], "substrate": {"formula": "CaI2", "space_group": "P-3m1", "lattice_lengths_A": [4.473, 4.473, 6.988], "face": "(0001)", "cells_in_the_ending": 1, "outer_planes_before_relaxing": "I, Ca at 1.8 Å", "on_the_relaxed_bare_face": "each element's outermost atom lies at a depth of 0.0 Å for I and 1.8 Å for Ca", "hse06_gap_eV": 4.28, "r2scan_rvv10_gap_without_spin_orbit_coupling_eV": 3.91, "spin_orbit_coupling_included": true, "bare_ionisation_energy_eV": 6.77, "bare_electron_affinity_eV": 2.49}, "film": {"formula": "ZnSiAs2", "space_group": "I-42d", "lattice_lengths_A": [5.592, 5.592, 10.902], "face": "(110)", "cells_in_the_ending": 1, "outer_planes_before_relaxing": "ZnSiAs₂, ZnSiAs₂ at 2.0 Å", "on_the_relaxed_bare_face": "each element's outermost atom lies at a depth of 0.0 Å for As, 0.9 Å for Zn and 0.9 Å for Si", "note": "The lattice lengths are the unstrained crystal's, and the bare levels the strained film's.", "hse06_gap_eV": 1.69, "r2scan_rvv10_gap_without_spin_orbit_coupling_eV": 1.37, "spin_orbit_coupling_included": true, "bare_ionisation_energy_eV": 5.28, "bare_electron_affinity_eV": 3.58}, "fit": "3 cells of ZnSiAs₂(110) on 7 of CaI₂(0001), with [1-10] along [1-100], in 121.3 Å² and 207 atoms; the film is strained by −2.0% and −4.3% in the plane and +2.3% along its normal", "values": {"valence_offset_eV": 1.67, "conduction_offset_eV": -0.91, "work_of_separation_J_per_m2": 0.19, "shortest_distance_across_A": 3.77, "interface_dipole_eV": 0.18, "alignment": "straddling (type I), with the lower conduction edge in ZnSiAs₂ and the higher valence edge in ZnSiAs₂"}, "standard_errors": {}, "definitions": {"valence_offset_eV": "The film's valence edge less the substrate's.", "conduction_offset_eV": "The film's conduction edge less the substrate's.", "work_of_separation_J_per_m2": "The energy to part the interface into two relaxed slabs, with the film still strained.", "shortest_distance_across_A": "The shortest distance between an atom of the substrate and one of the film.", "interface_dipole_eV": "How far joining raises the film's levels against the substrate's, from where a common vacuum level puts them."}, "search": ["the learned potential PET-MAD, with D3's dispersion, relaxed 32 placings, and has a work of separation of 0.18 J/m² for this one", "CaI₂ ends, before relaxing and in one cell of its face, in I, Ca at 1.8 Å", "ZnSiAs₂ ends, before relaxing and in one cell of its face, in ZnSiAs₂, ZnSiAs₂ at 2.0 Å"], "other_endings": [], "bonding": "shortest distance across 3.77 Å (As–I, the film's atom first); contacts within 1.17 times their covalent radii and 0.7 Å of both atoms' shortest: none", "structure": {"cell_A": [[0.0, 7.747, 0.0], [-15.654, -3.873, 0.0], [0.0, 0.0, 57.6]], "symbols": "I Ca I I Ca I I Ca I I Ca I I Ca I I Ca I I Ca I I Ca I I Ca I I Ca I I Ca I I Ca I I Ca I I Ca I I Ca I I Ca I I Ca I I Ca I I Ca I I Ca I I Ca I As Zn Si As As Zn Si As As Zn Si As As Zn Si As As Zn Si As As Zn Si As As Zn Si As As Zn Si As As Zn Si As As Zn Si As As Zn Si As As Zn Si As As Zn Si As As Zn Si As As Zn Si As As Zn Si As As Zn Si As As Zn Si As As Zn Si As As Zn Si As As Zn Si As As Zn Si As As Zn Si As As Zn Si As As Zn Si As As Zn Si As As Zn Si As As Zn Si As As Zn Si As As Zn Si As As Zn Si As As Zn Si As As Zn Si As As Zn Si As As Zn Si As As Zn Si As", "substrate_atoms": 63, "positions_from_the_learned_potential_A": [[-11.18, 1.29, 6.9], [-13.42, -0.0, 8.67], [-13.42, 2.58, 10.45], [-11.18, 1.29, 13.91], [-13.42, -0.0, 15.69], [-13.42, 2.58, 17.47], [-11.17, 1.33, 20.9], [-13.41, 0.0, 22.62], [-13.42, 2.56, 24.49], [-6.71, 1.29, 6.9], [-8.95, -0.0, 8.67], [-8.95, 2.58, 10.45], [-6.71, 1.29, 13.91], [-8.95, -0.0, 15.69], [-8.95, 2.58, 17.47], [-6.67, 1.28, 20.9], [-8.93, -0.01, 22.62], [-8.89, 2.54, 24.45], [-8.95, 5.16, 6.9], [-11.19, 3.87, 8.67], [-11.18, -1.29, 10.45], [-8.95, 5.16, 13.91], [-11.18, 3.87, 15.69], [-11.18, -1.29, 17.47], [-8.96, 5.13, 20.9], [-11.17, 3.86, 22.73], [-11.18, -1.25, 24.41], [-2.24, 1.29, 6.9], [-4.48, -0.0, 8.67], [-4.47, 2.58, 10.45], [-2.24, 1.29, 13.91], [-4.47, -0.0, 15.69], [-4.47, 2.58, 17.47], [-2.24, 1.26, 20.91], [-4.46, -0.01, 22.69], [-4.43, 2.61, 24.42], [-4.47, 5.16, 6.9], [-6.71, 3.87, 8.67], [-6.71, -1.29, 10.45], [-4.47, 5.16, 13.91], [-6.71, 3.87, 15.69], [-6.71, -1.29, 17.47], [-4.46, 5.18, 20.9], [-6.7, 3.87, 22.65], [-6.73, -1.31, 24.42], [-13.42, -2.58, 6.9], [-0.0, 7.74, 8.67], [-0.0, 2.58, 10.45], [-13.42, -2.58, 13.91], [0.0, 0.0, 15.69], [0.0, 2.58, 17.47], [-13.38, -2.62, 20.91], [-15.64, 3.85, 22.66], [-15.63, -1.31, 24.37], [-0.0, 5.16, 6.9], [-2.24, 3.87, 8.67], [-2.24, 6.46, 10.45], [0.0, 5.16, 13.91], [-2.24, 3.87, 15.69], [-2.24, 6.46, 17.47], [-15.64, 1.3, 20.87], [-2.21, 3.88, 22.63], [-2.22, 6.44, 24.47], [-13.27, -1.27, 50.7], [-1.69, 0.64, 49.83], [-1.78, 4.7, 49.83], [-2.88, 2.72, 50.36], [-0.06, 4.55, 48.27], [-14.26, -1.27, 48.39], [-3.96, 2.61, 48.27], [-0.03, 0.67, 48.13], [-2.69, 2.59, 46.27], [-1.32, 4.55, 46.17], [-1.32, 0.71, 46.19], [-13.09, -1.2, 46.19], [-0.05, 0.74, 44.24], [-3.92, 2.64, 44.19], [-14.35, -1.24, 44.19], [-0.03, 4.52, 44.13], [-13.08, -1.29, 42.22], [-1.31, 0.7, 42.16], [-1.31, 4.57, 42.17], [-2.65, 2.68, 42.11], [-0.05, 4.62, 40.2], [-14.36, -1.24, 40.15], [-3.92, 2.63, 40.14], [-0.03, 0.65, 40.09], [-2.65, 2.58, 38.18], [-1.31, 4.57, 38.12], [-1.31, 0.69, 38.13], [-13.09, -1.19, 38.07], [-0.05, 0.74, 36.15], [-3.92, 2.64, 36.1], [-14.35, -1.24, 36.1], [-0.03, 4.52, 36.05], [-13.08, -1.29, 34.13], [-1.31, 0.7, 34.07], [-1.31, 4.57, 34.08], [-2.65, 2.68, 34.03], [-0.05, 4.62, 32.08], [-14.37, -1.25, 32.09], [-3.93, 2.65, 32.08], [-0.08, 0.65, 32.0], [-2.64, 2.61, 30.14], [-1.2, 4.54, 29.89], [-1.35, 0.67, 29.99], [-13.11, -1.26, 30.0], [-0.29, 0.81, 27.89], [-14.74, 2.62, 28.4], [-14.83, -1.09, 28.44], [-0.21, 4.56, 27.59], [-8.05, 2.6, 50.7], [-12.13, 0.64, 49.83], [-12.22, 4.7, 49.83], [-13.31, 2.72, 50.36], [-10.5, 4.55, 48.27], [-9.04, 2.6, 48.39], [-14.39, 2.61, 48.27], [-10.47, 0.67, 48.13], [-13.12, 2.59, 46.27], [-11.76, 4.55, 46.17], [-11.76, 0.71, 46.19], [-7.88, 2.68, 46.19], [-10.48, 0.74, 44.24], [-14.36, 2.64, 44.19], [-9.14, 2.63, 44.19], [-10.47, 4.52, 44.13], [-7.86, 2.58, 42.22], [-11.75, 0.7, 42.16], [-11.74, 4.57, 42.17], [-13.09, 2.68, 42.11], [-10.48, 4.62, 40.2], [-9.14, 2.64, 40.15], [-14.35, 2.63, 40.14], [-10.47, 0.65, 40.09], [-13.08, 2.58, 38.18], [-11.75, 4.57, 38.12], [-11.74, 0.69, 38.13], [-7.87, 2.68, 38.07], [-10.48, 0.74, 36.15], [-14.36, 2.64, 36.1], [-9.14, 2.63, 36.1], [-10.47, 4.52, 36.05], [-7.86, 2.58, 34.13], [-11.75, 0.7, 34.07], [-11.74, 4.57, 34.08], [-13.09, 2.68, 34.03], [-10.49, 4.62, 32.08], [-9.15, 2.62, 32.09], [-14.37, 2.65, 32.07], [-10.52, 0.65, 31.99], [-13.08, 2.61, 30.13], [-11.64, 4.54, 29.88], [-11.79, 0.67, 29.99], [-7.88, 2.6, 30.01], [-10.71, 0.8, 27.89], [-9.52, -1.28, 28.42], [-9.6, 2.76, 28.45], [-10.64, 4.53, 27.58], [-2.83, 6.48, 50.7], [-6.91, 4.51, 49.83], [-7.0, 0.83, 49.83], [-8.1, -1.15, 50.36], [-5.28, 0.68, 48.27], [-3.82, 6.48, 48.39], [-9.18, -1.26, 48.27], [-5.25, 4.54, 48.13], [-7.91, -1.29, 46.27], [-6.54, 0.68, 46.17], [-6.54, 4.58, 46.19], [-2.66, 6.55, 46.19], [-5.27, 4.62, 44.24], [-9.14, -1.24, 44.19], [-3.92, 6.5, 44.19], [-5.25, 0.65, 44.13], [-2.65, 6.46, 42.22], [-6.53, 4.57, 42.16], [-6.53, 0.69, 42.17], [-7.87, -1.19, 42.11], [-5.27, 0.74, 40.2], [-3.92, 6.51, 40.15], [-9.14, -1.24, 40.14], [-5.25, 4.52, 40.09], [-7.86, -1.29, 38.18], [-6.53, 0.7, 38.12], [-6.53, 4.57, 38.13], [-2.65, 6.55, 38.07], [-5.27, 4.62, 36.15], [-9.14, -1.24, 36.1], [-3.92, 6.5, 36.1], [-5.25, 0.65, 36.05], [-2.65, 6.46, 34.13], [-6.53, 4.57, 34.07], [-6.53, 0.69, 34.08], [-7.87, -1.19, 34.03], [-5.26, 0.74, 32.09], [-3.93, 6.49, 32.09], [-9.15, -1.22, 32.08], [-5.29, 4.53, 32.0], [-7.87, -1.27, 30.14], [-6.43, 0.65, 29.9], [-6.57, 4.54, 30.0], [-2.67, 6.48, 29.99], [-5.51, 4.66, 27.9], [-4.31, 2.59, 28.43], [-4.4, 6.63, 28.44], [-5.44, 0.67, 27.59]], "relaxed_positions_A": [[-11.18, 1.29, 6.9], [-13.42, -0.0, 8.67], [-13.42, 2.58, 10.45], [-11.18, 1.29, 13.91], [-13.42, 0.0, 15.69], [-13.42, 2.58, 17.47], [-11.17, 1.32, 20.9], [-13.41, 0.01, 22.63], [-13.43, 2.56, 24.49], [-6.71, 1.29, 6.9], [-8.95, -0.0, 8.67], [-8.95, 2.58, 10.45], [-6.71, 1.29, 13.91], [-8.95, 0.0, 15.69], [-8.95, 2.58, 17.47], [-6.67, 1.28, 20.89], [-8.93, -0.01, 22.63], [-8.89, 2.54, 24.45], [-8.95, 5.16, 6.9], [-11.19, 3.87, 8.67], [-11.18, -1.29, 10.45], [-8.95, 5.16, 13.91], [-11.18, 3.87, 15.69], [-11.18, -1.29, 17.47], [-8.96, 5.13, 20.9], [-11.17, 3.86, 22.74], [-11.18, -1.25, 24.41], [-2.24, 1.29, 6.9], [-4.48, -0.0, 8.67], [-4.47, 2.58, 10.45], [-2.24, 1.29, 13.91], [-4.47, 0.0, 15.69], [-4.47, 2.58, 17.47], [-2.24, 1.27, 20.91], [-4.46, -0.01, 22.7], [-4.43, 2.61, 24.43], [-4.47, 5.16, 6.9], [-6.71, 3.87, 8.67], [-6.71, -1.29, 10.45], [-4.47, 5.16, 13.91], [-6.71, 3.87, 15.69], [-6.71, -1.29, 17.47], [-4.46, 5.17, 20.9], [-6.7, 3.86, 22.66], [-6.74, -1.31, 24.42], [-13.42, -2.58, 6.9], [-0.0, 7.74, 8.67], [-0.0, 2.58, 10.45], [-13.42, -2.58, 13.91], [0.0, 0.0, 15.69], [0.0, 2.58, 17.47], [-13.39, -2.61, 20.91], [-15.64, 3.85, 22.67], [-15.63, -1.31, 24.36], [-0.0, 5.16, 6.9], [-2.24, 3.87, 8.67], [-2.24, 6.46, 10.45], [0.0, 5.16, 13.91], [-2.24, 3.87, 15.69], [-2.24, 6.46, 17.47], [-15.64, 1.29, 20.87], [-2.22, 3.88, 22.64], [-2.23, 6.44, 24.48], [-13.27, -1.27, 50.71], [-1.69, 0.64, 49.84], [-1.78, 4.7, 49.84], [-2.87, 2.72, 50.37], [-0.06, 4.55, 48.28], [-14.25, -1.27, 48.4], [-3.95, 2.61, 48.28], [-0.03, 0.67, 48.14], [-2.68, 2.58, 46.28], [-1.32, 4.55, 46.18], [-1.32, 0.71, 46.2], [-13.09, -1.2, 46.2], [-0.04, 0.74, 44.25], [-3.92, 2.63, 44.2], [-14.35, -1.25, 44.2], [-0.03, 4.52, 44.14], [-13.08, -1.29, 42.23], [-1.31, 0.69, 42.17], [-1.3, 4.56, 42.18], [-2.65, 2.68, 42.12], [-0.04, 4.61, 40.21], [-14.36, -1.24, 40.16], [-3.91, 2.63, 40.15], [-0.03, 0.65, 40.1], [-2.64, 2.58, 38.19], [-1.31, 4.57, 38.13], [-1.3, 0.69, 38.14], [-13.09, -1.2, 38.08], [-0.04, 0.74, 36.16], [-3.92, 2.63, 36.11], [-14.35, -1.25, 36.11], [-0.03, 4.52, 36.06], [-13.08, -1.29, 34.14], [-1.31, 0.69, 34.08], [-1.3, 4.56, 34.09], [-2.65, 2.68, 34.04], [-0.04, 4.62, 32.09], [-14.36, -1.26, 32.09], [-3.93, 2.65, 32.08], [-0.08, 0.65, 31.99], [-2.64, 2.61, 30.13], [-1.19, 4.53, 29.9], [-1.35, 0.68, 29.99], [-13.1, -1.26, 29.98], [-0.29, 0.82, 27.89], [-14.75, 2.62, 28.41], [-14.83, -1.08, 28.44], [-0.24, 4.56, 27.58], [-8.05, 2.6, 50.71], [-12.13, 0.64, 49.84], [-12.22, 4.7, 49.84], [-13.31, 2.72, 50.37], [-10.5, 4.55, 48.28], [-9.03, 2.6, 48.4], [-14.39, 2.61, 48.28], [-10.46, 0.67, 48.14], [-13.12, 2.58, 46.28], [-11.75, 4.55, 46.18], [-11.76, 0.71, 46.2], [-7.87, 2.67, 46.2], [-10.48, 0.74, 44.25], [-14.36, 2.63, 44.2], [-9.13, 2.63, 44.2], [-10.47, 4.52, 44.14], [-7.86, 2.58, 42.23], [-11.75, 0.69, 42.17], [-11.74, 4.56, 42.18], [-13.09, 2.68, 42.12], [-10.48, 4.61, 40.21], [-9.14, 2.63, 40.16], [-14.35, 2.63, 40.15], [-10.47, 0.65, 40.1], [-13.08, 2.58, 38.19], [-11.75, 4.57, 38.13], [-11.74, 0.69, 38.14], [-7.87, 2.68, 38.08], [-10.48, 0.74, 36.16], [-14.36, 2.63, 36.11], [-9.13, 2.63, 36.11], [-10.47, 4.52, 36.06], [-7.86, 2.58, 34.14], [-11.75, 0.69, 34.08], [-11.74, 4.56, 34.09], [-13.09, 2.68, 34.04], [-10.48, 4.62, 32.09], [-9.15, 2.61, 32.09], [-14.36, 2.65, 32.08], [-10.52, 0.65, 31.99], [-13.08, 2.61, 30.13], [-11.63, 4.53, 29.89], [-11.78, 0.68, 29.98], [-7.87, 2.61, 29.99], [-10.72, 0.8, 27.89], [-9.54, -1.28, 28.41], [-9.6, 2.77, 28.45], [-10.67, 4.52, 27.58], [-2.83, 6.47, 50.71], [-6.91, 4.51, 49.84], [-7.0, 0.83, 49.84], [-8.09, -1.15, 50.37], [-5.28, 0.68, 48.28], [-3.82, 6.47, 48.4], [-9.17, -1.27, 48.28], [-5.24, 4.54, 48.14], [-7.9, -1.29, 46.28], [-6.54, 0.68, 46.18], [-6.54, 4.58, 46.2], [-2.65, 6.55, 46.2], [-5.26, 4.61, 44.25], [-9.14, -1.24, 44.2], [-3.91, 6.5, 44.2], [-5.25, 0.65, 44.14], [-2.64, 6.45, 42.23], [-6.53, 4.57, 42.17], [-6.52, 0.69, 42.18], [-7.87, -1.2, 42.12], [-5.26, 0.74, 40.21], [-3.92, 6.51, 40.16], [-9.13, -1.25, 40.15], [-5.25, 4.52, 40.1], [-7.86, -1.29, 38.19], [-6.53, 0.69, 38.13], [-6.52, 4.56, 38.14], [-2.65, 6.55, 38.08], [-5.26, 4.61, 36.16], [-9.14, -1.24, 36.11], [-3.91, 6.5, 36.11], [-5.25, 0.65, 36.06], [-2.64, 6.45, 34.14], [-6.53, 4.57, 34.08], [-6.52, 0.69, 34.09], [-7.87, -1.2, 34.04], [-5.26, 0.74, 32.09], [-3.92, 6.48, 32.09], [-9.15, -1.22, 32.09], [-5.3, 4.52, 31.99], [-7.87, -1.27, 30.13], [-6.41, 0.64, 29.9], [-6.57, 4.55, 29.99], [-2.66, 6.49, 29.98], [-5.5, 4.67, 27.9], [-4.32, 2.59, 28.42], [-4.39, 6.64, 28.44], [-5.46, 0.67, 27.58]], "largest_force_eV_per_A": 0.018}, "run_times": ["structure search with the learned potential PET-MAD and D3 (207 atoms): 378 s on 16 vCPUs (AMD EPYC).", "r²SCAN+rVV10 potentials and edges of a bulk crystal in our DFT code, 2 runs (3 to 8 atoms): 3 to 8 s each on 16 vCPUs (AMD EPYC).", "HSE06 band edges of a bulk crystal in our DFT code, 2 runs (3 to 8 atoms): 5 to 18 s each on 16 vCPUs (AMD EPYC, Intel Xeon).", "r²SCAN+rVV10 relaxation of a slab in our DFT code, 3 runs (63 to 207 atoms): 29 to 451 s each on 16 vCPUs (AMD EPYC).", "r²SCAN+rVV10 single point of a slab in our DFT code, 3 runs (63 to 207 atoms): 57 to 1,060 s each on 16 vCPUs (AMD EPYC, Intel Xeon)."]}